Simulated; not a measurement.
{"formula": "SnTcF6", "space_group": "R-3", "property": "orbital make-up of the electronic states", "method": {"name": "r²SCAN, with Löwdin's projections of the states", "program": "our DFT code", "known_error": "In our tests on 61 crystals, our DFT code and VASP agreed within 0.05 eV on a centre and 1 point on a share nine times in ten, but another choice of orbitals often changes a share by 10 to 60% of itself, and typically moves a centre by 0.1 eV, or by 0.3 for an early metal's d and 0.7 for a metal's p."}, "notes": ["Our DFT code projects the states on free atoms' orbitals, made orthogonal by Löwdin's method, and our own script averages over energy, so counts and shares are approximate.", "A shell's centre is the mean energy of the middle 80% of its filled states, over all its element's atoms, and its marks are the means around their 10% and 90% points. Its count includes its share of the bonds, so a formally empty shell has one too.", "What a shell has below the lowest energy that is counted, as in the 2s bands of N, O and F, is left out, so its count can be short.", "Energies are from the valence-band top, and states are counted down to −12 eV, or −17 for Sn 5s. A shell may have gaps between its marks, so its centre is a mean and needn't be a level. Weight in a distant band can pull a mark far out, and the centre too.", "The shares of the highest filled and the lowest empty state are means over any states that are degenerate with them. Those within 0.3 eV can differ, since a flatter band nearby can outweigh that state.", "The rest of the states lies in shells that aren't named, such as most elements' outer s, or in no orbital, as between the atoms. Most metals' empty p shells aren't projected on, so their neighbours' counts and shares take in part of that weight.", "These states are calculated without spin–orbit coupling, which would split Sn 5p.", "The remaining notes are on the crystal's structure and ground state.", "r²SCAN can choose the wrong magnetic order, or give one to a crystal that really has none."], "caution": "The crystal's structure or ground state is in some doubt; see the notes after the results.", "values": {"filled_shells": {"Sn 5s": {"electrons_per_atom": 1.9, "centre_eV": -3.27, "lower_mark_eV": -7.6, "upper_mark_eV": -0.3}, "Sn 5p": {"electrons_per_atom": 0.6, "centre_eV": -5.31, "lower_mark_eV": -6.7, "upper_mark_eV": -3.0}, "Tc 4d": {"electrons_per_atom": 4.5, "centre_eV": -3.43, "lower_mark_eV": -6.7, "upper_mark_eV": -0.3}, "F 2p": {"electrons_per_atom": 5.6, "centre_eV": -4.47, "lower_mark_eV": -6.4, "upper_mark_eV": -3.0}}, "shares_within_0.3_eV_of_the_valence_band_top_percent": {"Tc 4d": 46, "F 2p": 36, "Sn 5s": 16, "Sn 5p": 1, "the rest": 2}, "shares_within_0.3_eV_of_the_conduction_band_bottom_percent": {"Tc 4d": 81, "F 2p": 15, "Sn 5p": 2, "the rest": 1}, "shares_of_the_highest_filled_state_percent": {"Tc 4d": 41, "F 2p": 38, "Sn 5s": 19, "the rest": 2}, "shares_of_the_lowest_empty_state_percent": {"Tc 4d": 81, "F 2p": 14, "Sn 5p": 3, "the rest": 2}}, "structure": {"cell": {"a": 5.382, "c": 15.474}, "sites": [["Sn", "3a", 0, 0, 0], ["Tc", "3b", 0, 0, 0.5], ["F", "18f", 0.0002, 0.2928, 0.4262]], "relaxed_in": "r²SCAN", "starting_structure": "a guess, made by putting other elements into another crystal's structure, and relaxing or resizing it with learned potentials"}, "ground_state": {"method": "r²SCAN", "program": "our DFT code", "energy_above_hull_meV_per_atom": 1, "magnetic_order": "antiferromagnetic"}, "notes_on_the_results": {"notes": ["The remaining notes are on the crystal's structure and ground state.", "Without a U, the gap in r²SCAN of a compound with moments on an open d shell can be several times too narrow."]}, "run_times": {"this_property": ["Our DFT code, r²SCAN single point with density of states (16 atoms, 6×6×6 k-mesh, 12×12×12 k-mesh for the density of states, spin-polarised): 52 s on 16 vCPUs (Intel Xeon)."]}}